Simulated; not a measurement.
{"solid": "HfBr4", "about": "A crystal that was calculated as a possible film or rival in conductors' atomic layer deposition. It may be unstable, or no solid at these temperatures. It was relaxed from 2 structures of databases, of which the lowest goes on, with no shaking. At least one start is another compound's, with an element replaced. No other forms were searched, so this needn't be the lowest or the usual one.", "method": "Plane-wave PAW DFT, with no Hubbard U or spin–orbit coupling. rev-vdW-DF2 made the structures, and the other functionals are single points on those. Each energy had a search for lower electronic states, and is extrapolated to no smearing. optB88-vdW is close kin to rev-vdW-DF2, so their agreement shows little, and RPBE has no dispersion, which leaves layered and molecular crystals strained or unbound. Every functional's thermal terms come from rev-vdW-DF2's harmonic phonons (by phonopy), at a fixed volume, with no electronic, magnetic or configurational entropy. Melting, sublimation and other changes of phase are ignored.", "lab_check": "This sort of solid hasn't been checked against measurements here.", "formation_in_eV_an_atom": {"from": "solid Hf and Br₂ as an ideal gas at 1 bar", "static_energy": {"rev-vdW-DF2": -1.647, "r²SCAN+rVV10": -1.818, "optB88-vdW": -1.73, "RPBE": -1.393}, "agreement_on_that": "The methods agree on the sign, and range over 0.43 eV an atom, or 26% of their mean.", "enthalpy_at_298_K": {"rev-vdW-DF2": -1.631, "r²SCAN+rVV10": -1.802, "optB88-vdW": -1.714, "RPBE": -1.378}, "free_energy_at_200_°C": {"rev-vdW-DF2": -1.333, "r²SCAN+rVV10": -1.504, "optB88-vdW": -1.416, "RPBE": -1.08}, "free_energy_at_300_°C": {"rev-vdW-DF2": -1.273, "r²SCAN+rVV10": -1.444, "optB88-vdW": -1.356, "RPBE": -1.019}, "free_energy_at_400_°C": {"rev-vdW-DF2": -1.213, "r²SCAN+rVV10": -1.384, "optB88-vdW": -1.296, "RPBE": -0.96}}, "in_rev-vdW-DF2": {"space_group": "C2/c (15)", "volume_in_Å³_an_atom": 32.61, "shortest_distances_in_Å": {"Br–Hf": 2.472}, "structure": {"cell": {"a_Å": 7.806, "b_Å": 7.806, "c_Å": 11.97, "alpha": 108.435, "beta": 108.435, "gamma": 90.088}, "fractional_positions": "Hf 0.2201 0.9387 0.1248; Hf 0.9387 0.2201 0.6248; Hf 0.7799 0.0613 0.8752; Hf 0.0613 0.7799 0.3752; Br 0.1751 0.9483 0.6192; Br 0.7114 0.9465 0.6309; Br 0.0535 0.2886 0.8691; Br 0.1855 0.4324 0.6377; Br 0.5676 0.8145 0.8623; Br 0.2886 0.0535 0.3691; Br 0.5833 0.3098 0.8869; Br 0.0517 0.8249 0.8808; Br 0.8145 0.5676 0.3623; Br 0.4324 0.1855 0.1377; Br 0.3098 0.5833 0.3869; Br 0.6902 0.4167 0.6131; Br 0.8249 0.0517 0.3808; Br 0.4167 0.6902 0.1131; Br 0.9483 0.1751 0.1192; Br 0.9465 0.7114 0.1309"}, "other_forms": [{"space_group": "P2/c (13)", "higher_by_eV_an_atom": 0.0}], "phonons": {"atoms_in_the_supercell": 40, "highest_in_cm⁻¹_with_no_LO–TO_splitting": 250, "zero_point_energy_in_eV_an_atom": 0.021, "entropy_at_298_K_in_J/K_a_mole_of_formula_units": 229.8}}, "Kohn–Sham_gap_in_eV_on_the_k-mesh,_which_can_miss_the_band_edges_or_a_crossing": {"rev-vdW-DF2": 3.01, "r²SCAN+rVV10": 3.42, "optB88-vdW": 3.03, "RPBE": 3.15}, "doubts": ["Some of these results are doubtful; see the notes after them."], "notes_on_the_results": {"doubts": ["2.1% of its modes are imaginary, down to 31i cm⁻¹, so either this structure would distort or the supercell or its k-mesh is too small. They count as 50 cm⁻¹, which makes its entropy doubtful."]}, "run_times": ["rev-vdW-DF2 relaxation of a crystal, 2 runs (10 to 20 atoms): 16 to 28 s each on 16 vCPUs (AMD EPYC, Intel Xeon).", "rev-vdW-DF2 single point, with a search for lower electronic states, 2 runs (10 to 20 atoms): 13 to 39 s each on 16 vCPUs (AMD EPYC, Intel Xeon).", "r²SCAN+rVV10 single point, with a search for lower electronic states (20 atoms): 24 s on 16 vCPUs (AMD EPYC).", "optB88-vdW single point, with a search for lower electronic states (20 atoms): 18 s on 16 vCPUs (AMD EPYC).", "RPBE single point, with a search for lower electronic states (20 atoms): 46 s on 16 vCPUs (Intel Xeon).", "rev-vdW-DF2 forces for phonopy's finite displacements, in the DFT code (40 atoms): 188 s on 16 vCPUs (AMD EPYC)."]}